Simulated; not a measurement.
{"property": "local vibrational modes of a defect", "host": "polar orthorhombic HfO₂", "formula": "HfO2", "defect": "N on a site of O", "symbol": "N_O", "charge": "+3", "space_group_of_the_host": "Pca2_1", "series": ["Local modes of an atom on a site of O in polar orthorhombic HfO₂", "Local modes of N_O in polar orthorhombic HfO₂, by charge", "Local modes of N_O(+3) across hosts"], "method": "Every value is calculated by DFT, and not measured, in the plane-wave PAW program VASP 6.6.1, and is in the meta-GGA r²SCAN unless it's under another method's name. The cell has 96 sites, on the lattice of r²SCAN in our DFT code, with one mean-value k-point, a cutoff of 500 eV and the PAW files Hf_sv_GW, N_GW_new and O_GW_new. Its charge has a uniform background, and its forces no correction for that. Each run began with a rough one in PBEsol, from neutral atoms, whose mismatch in charge can set off a BRMIX warning there. The form and spin that it starts from were the lowest at this charge in HSE06, in a search of many sites, shapes and spins in our DFT code, on an earlier build, in which this charge is stable for some Fermi levels. That leaves out states whose carrier spreads into the host's bands. Such a search misses a lower form in about 4% of cases. r²SCAN relaxed that start, and moved the light atom (N#1) by ±0.02 Å along three axes. The other force constants began as the perfect supercell's in r²SCAN, with guessed springs for new bonds. Those that a local mode needs were then calculated, by further moves along it, until at least 95% of it lay along calculated moves. That analysis is by our own code. To compare methods, the screened hybrid HSE06 and the GGAs PBEsol and RPBE were each set to relax the defect in that cell, and to move it there along the highest of those modes, up to three (only the highest of a degenerate set), allowing for a small change in their shape. All keep that one lattice. Each method's own would change its values. There is no dispersion term, spin–orbit coupling, temperature or zero-point expansion of the lattice.", "lab_check": "For modes of heavier atoms, r²SCAN passed a check against 45 measured lines in semiconductors, with none in an oxide. It found no mode for one. Its harmonic values of the rest were 2.0% off on average and 9% at worst, and its changes between defects in one host were 8% off, with the right sign in 269 of the 270 that were over 3%. HSE06 was about 2% off, and PBEsol and RPBE 3 to 4% too low. Over both H and heavier atoms, 45 isotope shifts were 4.6% off. Most of the measured lines were read in abstracts, reviews and tables, and no mode in a gap of the host's bands was among them.", "known_error": "In 95 defects in oxides, nitrides and other crystals with wide gaps, a cell of about twice this size changed local modes by 0.5% on average and 2.6% at most, but for one that relaxed otherwise. A 2×2×2 k-mesh changed those of about 120 defects by 0.2% on average and 3% at most. Harder PAW files at 950 eV changed 115 defects' modes by 0.5% on average and 7% at most. Moving every atom changed three defects' by at most 0.2%. A mode near a band's edge can count as local in one cell and not in another, and one can be missed if it's weakly localised, above all in a gap, or if it lies mostly on a displaced neighbour. Under 1,000 cm⁻¹ HSE06's values, which come from its forces, are now and then rough. ", "definitions": "A local mode here lies outside the perfect crystal's phonon bands (over 1% above their top, or in a gap and 2.5% clear of them), and has at least 30% of its kinetic energy on the light atoms and their neighbours. The defect's other atoms may have modes of their own, which are given apart, and only where they were calculated and lie over 2% above the bands. The point group is that of the atoms within about 3 Å of the defect, to 0.05 Å. Modes that it makes degenerate are given as one, at their mean, since the cell's shape and its k-points can split them, and can lower the point group too. Wavenumbers are harmonic unless they're called anharmonic, and are for each element's commonest isotope. Whether a mode shows in infrared absorption or Raman scattering isn't calculated. A light atom's force constants and own wavenumbers are with every other atom held, along its three principal axes, and aren't lines of a spectrum. Its quartiles are those of the wavenumbers among which its kinetic energy along that axis is shared once all atoms move. Inside the host's bands these are rough, since they rest mostly on the perfect crystal's force constants, and are no sharp lines. A small v is a vacancy.", "structure_in_r²SCAN": {"shape": "One N lies between the sites, with 2 O at 1.45 to 1.46 Å and 3 Hf at 2.16 to 2.79 Å. A 3-fold site of O is empty, 1.42 Å from the N.", "point_group": "C1", "atoms_Å": {"N#1": "0.000 0.000 0.000", "O#2": "0.275 0.207 -1.407", "O#3": "1.325 0.059 0.618", "Hf#4": "-0.233 1.463 1.567", "Hf#5": "-0.568 -1.729 -1.222", "Hf#6": "2.197 1.290 -1.142"}, "largest_force_left_eV/Å": 0.008}, "electrons_in_r²SCAN": {"net_spin_μB": 0, "least_gap_within_one_spin_at_the_k_point_eV": 4.01, "energies_of_other_net_spins_above_it_unrelaxed_eV": {"2 μB": 3.72}}, "top_of_the_host's_phonon_bands_in_r²SCAN": "786 cm⁻¹, from the force constants of a perfect cell of 144 sites. Those lack the long-range field of the longest longitudinal optical waves, which may lie higher, or in a gap. Without that field a gap among the optical bands can also close, and a mode in it then isn't listed.", "local_modes": [{"r²SCAN_wavenumber_cm⁻¹": 930, "degeneracy": 1, "lies": "18% above the host's phonon bands", "motion": "It mainly stretches O#2–N#1.", "shares_of_its_kinetic_energy": {"N#1": 0.62, "O#2": 0.27, "O#3": 0.1}, "moves_for_a_longest_of_1": {"N#1": "-0.64 0.12 0.76", "O#2": "0.25 0.15 -0.54", "O#3": "0.36 -0.04 0.05"}, "changes_of_bonds_with_those_moves": {"N#1–O#2": 1.44, "N#1–O#3": 0.6, "N#1–Hf#4": -0.72, "N#1–Hf#5": 0.36, "N#1–Hf#6": 0.76}, "isotopes_in_r²SCAN": [{"change": "¹⁵N in place of ¹⁴N at N#1", "wavenumber_cm⁻¹": 911, "shift_cm⁻¹": -19.1}, {"change": "¹⁸O in place of ¹⁶O at O#2", "wavenumber_cm⁻¹": 916, "shift_cm⁻¹": -13.6}], "by_method_cm⁻¹": {"r²SCAN": 930, "HSE06": 995, "PBEsol": 929, "RPBE": 908}, "methods'_range_as_%_of_their_mean": 9.3}, {"r²SCAN_wavenumber_cm⁻¹": 816, "degeneracy": 1, "lies": "4% above the host's phonon bands, but so near them that the longest longitudinal optical waves, which the cell lacks, may reach it", "motion": "N#1 moves to and fro between O#3 and Hf#5, lengthening one distance as it shortens the other: an asymmetric stretch.", "shares_of_its_kinetic_energy": {"N#1": 0.63, "O#3": 0.27}, "moves_for_a_longest_of_1": {"N#1": "-0.59 -0.49 -0.65", "O#2": "0.03 -0.03 0.10", "O#3": "0.56 -0.07 0.23"}, "changes_of_bonds_with_those_moves": {"N#1–O#2": -0.54, "N#1–O#3": 1.43, "N#1–Hf#4": 0.76, "N#1–Hf#5": -0.92, "N#1–Hf#6": 0.43}, "isotopes_in_r²SCAN": [{"change": "¹⁵N in place of ¹⁴N at N#1", "wavenumber_cm⁻¹": 800, "shift_cm⁻¹": -16.5}, {"change": "¹⁸O in place of ¹⁶O at O#3", "wavenumber_cm⁻¹": 804, "shift_cm⁻¹": -12.1}], "by_method_cm⁻¹": {"r²SCAN": 816, "HSE06": 908, "PBEsol": 809, "RPBE": 794}, "methods'_range_as_%_of_their_mean": 13.7}], "light_atoms_in_r²SCAN": [{"atom": "N#1", "neighbours_Å": {"O#2": 1.448, "O#3": 1.464, "Hf#4": 2.156, "Hf#5": 2.192, "Hf#6": 2.792}, "principal_axes": [{"axis": "0.35 -0.39 -0.85", "force_constant_eV/Å²": 33.1, "own_wavenumber_cm⁻¹": 802, "quartiles_cm⁻¹": [640, 930, 930]}, {"axis": "0.86 0.48 0.13", "force_constant_eV/Å²": 24.9, "own_wavenumber_cm⁻¹": 695, "quartiles_cm⁻¹": [430, 820, 820]}, {"axis": "0.36 -0.79 0.50", "force_constant_eV/Å²": 11.9, "own_wavenumber_cm⁻¹": 480, "quartiles_cm⁻¹": [260, 530, 590]}]}], "bonds_by_method_Å": {"mean from N#1 to O#2 and O#3": {"r²SCAN": 1.456, "HSE06": 1.43, "PBEsol": 1.448, "RPBE": 1.464}}, "host_crystal": {"primitive_cell_Å": ["0.0000 5.0301 0.0000", "0.0000 0.0000 5.0588", "5.2461 0.0000 0.0000"], "supercell_matrices": {"96 sites": [[0, 0, 2], [1, 2, 0], [-2, 0, 1]]}}, "run_times": ["r²SCAN relaxation, force constants and local modes, in VASP, in the small cell (96 atoms): 4,256 s on 16 vCPUs (AMD EPYC).", "HSE06 relaxation and displacements, in VASP, in the small cell (96 atoms): 8,662 s on 32 vCPUs (AMD EPYC).", "PBEsol relaxation and displacements, in VASP, in the small cell (96 atoms): 812 s on 16 vCPUs (AMD EPYC).", "RPBE relaxation and displacements, in VASP, in the small cell (96 atoms): 1,034 s on 16 vCPUs (AMD EPYC).", "r²SCAN single point at another spin, in VASP, in the small cell (96 atoms): 205 s on 32 vCPUs (AMD EPYC)."]}